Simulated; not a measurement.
{"formula": "Hf10AgSb5", "space_group": "I422", "property": "orbital make-up of the electronic states", "method": {"name": "r²SCAN, with Löwdin's projections of the states", "program": "our DFT code", "known_error": "In our tests on 61 crystals, our DFT code and VASP agreed within 0.05 eV on a centre and 1 point on a share nine times in ten, but another choice of orbitals often changes a share by 10 to 60% of itself, and typically moves a centre by 0.1 eV, or by 0.3 for an early metal's d and 0.7 for a metal's p."}, "notes": ["Our DFT code projects the states on free atoms' orbitals, made orthogonal by Löwdin's method, and our own script averages over energy, so counts and shares are approximate.", "A shell's centre is the mean energy of the middle 80% of its filled states, over all its element's atoms, and its marks are the means around their 10% and 90% points. Its count includes its share of the bonds, so a formally empty shell has one too.", "Energies are from the Fermi level, and states are counted down to −12 eV, or −17 for Hf 5d, Sb 5s and Sb 5p. A shell may have gaps between its marks, so its centre is a mean and needn't be a level. Weight in a distant band can pull a mark far out, and the centre too.", "Densities of states are of both spins, and are converged to about 5%, except beside narrow peaks and in dips. Those at the Fermi level are averaged over about 0.1 eV, so beside a steep edge they take in its tail.", "The rest of the states lies in shells that aren't named, such as most elements' outer s, or in no orbital, as between the atoms. Most metals' empty p shells aren't projected on, so their neighbours' counts and shares take in part of that weight.", "These states are calculated without spin–orbit coupling, which would split Hf 5d and Sb 5p."], "values": {"filled_shells": {"Hf 5d": {"electrons_per_atom": 3.2, "centre_eV": -2.05, "lower_mark_eV": -6.3, "upper_mark_eV": -0.4}, "Ag 4d": {"electrons_per_atom": 9.6, "centre_eV": -5.75, "lower_mark_eV": -6.4, "upper_mark_eV": -4.4}, "Sb 5s": {"electrons_per_atom": 1.4, "centre_eV": -10.73, "lower_mark_eV": -11.6, "upper_mark_eV": -7.9}, "Sb 5p": {"electrons_per_atom": 3.5, "centre_eV": -4.15, "lower_mark_eV": -6.2, "upper_mark_eV": -2.3}}, "states_at_the_fermi_level_per_eV_per_atom": 0.5, "mean_states_per_eV_per_atom_in_ranges_from_the_fermi_level": {"−1.5 to 0 eV": 0.84, "−0.3 to 0 eV": 0.44, "0 to 0.3 eV": 0.51, "0 to 1.5 eV": 0.59}, "shares_at_the_fermi_level_percent": {"Hf 5d": 84, "Sb 5p": 5, "Ag 4d": 1, "Sb 5s": 1, "the rest": 8}, "states_at_the_fermi_level_per_eV_per_atom_of_its_element": {"Hf 5d": 0.67, "Ag 4d": 0.091, "Sb 5s": 0.012, "Sb 5p": 0.082}}, "structure": {"cell": {"a": 11.017, "c": 5.591}, "sites": [["Hf", "4c", 0, 0.5, 0], ["Hf", "16k", 0.076, 0.2222, 0.249], ["Ag", "2a", 0, 0, 0], ["Sb", "2b", 0, 0, 0.5], ["Sb", "8j", 0.1647, 0.6647, 0.25]], "relaxed_in": "r²SCAN", "starting_structure": "a guess, made by putting other elements into another crystal's structure, and relaxing or resizing it with learned potentials"}, "ground_state": {"method": "r²SCAN", "program": "our DFT code", "energy_above_hull_meV_per_atom": 0, "magnetic_order": "none"}, "notes_on_the_results": {"notes": ["Within 1.5 eV of the Fermi level the density of states, per eV and atom and averaged over about 0.1 eV, is highest (1.38) at −1.05 eV. It stays above half of that from −1.33 to −0.38 eV. Within 1.5 eV of the Fermi level it is lowest (0.42) at +0.85 eV."]}, "run_times": {"this_property": ["Our DFT code, r²SCAN single point with density of states (16 atoms, 7×7×7 k-mesh, 13×13×13 k-mesh for the density of states): 6.1 min on 16 vCPUs (Intel Xeon)."]}}